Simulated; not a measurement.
{"material": "amorphous Ge₃₃Te₆₇", "family": "chalcogenide glasses", "design": {"Ge": 33, "As": 0, "Sb": 0, "Si": 0, "Ga": 0, "chalcogens": {"Te": 100}}, "nominal_atomic_percent": {"Ge": 33, "Te": 67.0}, "method": "One small cell of this glass, which a learned potential quenched from the melt. r²SCAN-D3 in the DFT code relaxed the atoms without spin, in a cell whose volume the potential had set, and HSE06 was run on the result. A gap lies between a cell's highest filled and lowest empty levels at Γ. The gap without tail states leaves about four orbitals per hundred atoms out of each band. The formation energy is from the elements' crystals, with no correction. The quench is many orders of magnitude faster than any real melt's, and the glass has no hydrogen or pores, so a deposited film may be denser or lighter. This composition may crystallise or unmix when it is really melted. In tests r²SCAN-D3 lowered the potential's resting cells by 20 to 75 meV/atom, so the potential's structures are approximate.", "check_against_measurements": "None of these values has been checked against measurements.", "atoms_in_the_cell": {"Ge": 26, "Te": 53}, "shows_crystalline_order": false, "formation_energy_ev_per_atom": 0.06, "r2scan_gap_ev": 0.49, "r2scan_gap_without_tail_states_ev": 0.808, "hse06_gap_ev": 0.739, "hse06_gap_without_tail_states_ev": 1.091, "relaxation": {"converged": true, "steps": 14, "energy_change_ev": -2.054, "largest_force_left_ev_per_angstrom": 0.062}, "structure_from_the_learned_potential": {"cubic_cell_side_angstrom": 13.928, "positions_angstrom": {"Ge": [[8.732, 4.504, 5.662], [1.962, 7.473, 2.343], [1.231, 5.402, 9.001], [7.955, 7.07, 2.842], [4.725, 8.888, 12.201], [0.126, 4.005, 1.827], [8.575, 9.309, 13.525], [8.937, 12.042, 7.355], [9.536, 11.011, 3.596], [9.795, 5.094, 13.129], [7.267, 12.02, 3.899], [5.724, 13.121, 7.477], [5.994, 3.084, 7.969], [11.909, 7.354, 10.501], [13.065, 13.396, 4.306], [12.269, 10.323, 13.021], [1.846, 11.973, 12.171], [1.882, 10.697, 0.317], [8.901, 1.254, 12.806], [4.498, 6.529, 6.653], [11.753, 3.373, 13.393], [3.651, 4.893, 0.424], [3.732, 10.244, 5.665], [0.675, 7.932, 6.623], [12.644, 13.487, 7.626], [5.727, 7.697, 1.769]], "Te": [[5.364, 0.969, 9.377], [11.895, 7.139, 6.358], [7.6, 13.209, 11.759], [4.768, 2.845, 5.679], [11.356, 4.728, 5.161], [12.024, 7.7, 13.072], [3.942, 5.877, 3.058], [1.878, 2.045, 7.412], [1.679, 9.417, 4.172], [5.247, 5.372, 9.151], [6.854, 11.001, 8.529], [9.862, 11.527, 12.861], [5.968, 9.765, 4.395], [13.334, 3.566, 8.884], [1.33, 0.132, 2.983], [7.764, 13.905, 5.798], [9.968, 8.815, 9.53], [13.568, 11.544, 6.12], [7.827, 6.941, 5.524], [3.044, 4.596, 10.707], [3.661, 11.754, 1.809], [12.114, 1.357, 5.815], [13.463, 10.815, 1.393], [1.898, 5.472, 6.409], [8.168, 7.744, 11.354], [6.561, 13.419, 1.817], [0.81, 0.126, 9.096], [8.761, 1.173, 1.549], [1.665, 2.801, 3.613], [13.521, 6.42, 2.628], [13.554, 11.342, 10.955], [5.87, 6.213, 13.439], [3.913, 11.265, 10.843], [0.434, 7.844, 9.64], [2.338, 8.205, 13.634], [9.857, 8.799, 2.108], [4.806, 2.569, 1.18], [1.755, 0.589, 12.806], [10.521, 13.133, 9.108], [6.988, 3.363, 4.021], [8.583, 3.285, 7.941], [3.494, 12.793, 6.16], [11.84, 2.629, 1.998], [10.19, 10.226, 5.995], [0.368, 4.111, 13.128], [6.099, 10.184, 0.294], [11.405, 1.134, 12.093], [8.919, 4.858, 1.832], [7.885, 3.498, 12.029], [11.192, 4.879, 10.119], [3.664, 8.825, 7.846], [4.438, 1.173, 12.773], [11.115, 12.85, 2.572]]}}, "structure_relaxed_by_dft": {"cubic_cell_side_angstrom": 13.928, "positions_angstrom": {"Ge": [[8.875, 4.622, 5.687], [1.861, 7.286, 2.268], [1.301, 5.516, 9.236], [7.852, 7.245, 3.028], [4.821, 8.329, 12.426], [0.031, 3.922, 2.011], [8.518, 9.313, 13.57], [8.801, 12.164, 7.336], [9.514, 11.204, 3.634], [10.273, 5.016, 12.71], [7.245, 12.191, 3.752], [5.493, 12.997, 7.33], [6.024, 2.936, 7.824], [12.109, 7.495, 10.647], [12.9, 13.501, 4.268], [12.173, 10.433, 13.05], [1.942, 11.823, 12.027], [1.849, 10.569, 0.197], [8.937, 1.196, 12.367], [4.407, 6.359, 6.33], [11.841, 3.13, 13.398], [3.65, 4.843, 0.233], [3.704, 10.128, 5.605], [0.612, 7.955, 6.685], [12.61, 13.361, 7.601], [5.521, 7.827, 1.966]], "Te": [[5.04, 0.85, 9.359], [11.878, 7.459, 6.146], [7.453, 13.47, 11.034], [5.072, 2.71, 5.486], [11.545, 4.727, 5.76], [12.077, 7.808, 13.228], [3.591, 5.474, 2.909], [2.114, 1.897, 8.104], [1.638, 9.123, 4.186], [5.453, 5.407, 8.761], [6.723, 10.977, 8.442], [9.786, 11.55, 12.987], [6.035, 9.963, 4.451], [13.78, 3.368, 9.614], [0.994, 0.169, 2.742], [7.586, 0.031, 5.738], [10.264, 9.16, 9.753], [13.516, 11.526, 5.911], [7.963, 7.068, 5.726], [3.494, 5.107, 10.674], [3.565, 11.358, 1.874], [12.495, 1.481, 5.989], [13.474, 10.957, 1.337], [1.76, 5.437, 6.618], [8.407, 7.847, 11.287], [6.436, 13.481, 1.609], [0.566, 13.889, 9.384], [8.269, 1.509, 0.985], [1.504, 2.614, 3.795], [13.382, 6.386, 2.705], [13.506, 11.251, 10.915], [6.072, 6.208, 13.704], [4.1, 11.511, 10.759], [0.631, 8.0, 9.857], [2.202, 7.972, 13.573], [9.825, 8.956, 2.235], [4.23, 2.443, 1.143], [1.602, 0.382, 12.73], [10.432, 13.214, 9.074], [7.515, 3.663, 3.608], [8.611, 3.238, 7.901], [3.145, 12.606, 6.243], [11.697, 2.663, 2.068], [9.985, 10.305, 6.004], [0.454, 3.925, 13.316], [6.012, 10.061, 0.348], [11.544, 0.858, 12.126], [9.324, 5.281, 2.127], [8.21, 3.598, 11.738], [11.36, 5.062, 10.133], [3.897, 8.666, 7.729], [4.349, 0.861, 12.818], [10.807, 13.233, 2.696]]}}, "run_times": ["a learned potential's quench at 0.5 K/ps in LAMMPS, 4 melts to a run, 4 runs (400 atoms): 6,511 to 6,773 s each on 4 vCPUs (AMD EPYC, Intel Xeon).", "a learned potential's quench of 6 small cells in LAMMPS (79 atoms): 164 s on 4 vCPUs (AMD EPYC).", "r²SCAN-D3 relaxation, 6 runs (79 to 81 atoms): 181 to 381 s each on 16 vCPUs (AMD EPYC, Intel Xeon).", "r²SCAN-D3 single point, 6 runs (79 to 81 atoms): 9 to 18 s each on 16 vCPUs (AMD EPYC, Intel Xeon).", "HSE06 single point, 6 runs (79 to 81 atoms): 30 to 88 s each on 16 vCPUs (AMD EPYC, Intel Xeon)."]}